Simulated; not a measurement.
{"material": "C2/m SrBi₂O₄(100) on I4₁/amd ZrSiO₄(100)", "family": "junctions of semiconductors and insulators", "design": {"substrate": "ZrSiO4", "film": "SrBi2O4", "fit": 1}, "method": "One abrupt interface between two stoichiometric slabs in vacuum, at 0 K, with the film strained to the substrate. Indices are on the axes of each space group's standard setting. Each crystal was relaxed beforehand in r²SCAN+rVV10 in VASP. The learned potential PET-MAD ranked its faces and endings, and with D3 chose the arrangement, and but for magnetic metals and some other magnets set the film's thinning and inner displacements and each slab's far face, which DFT holds as they are. r²SCAN+rVV10 in our DFT code (PAW, 480 eV, dipole correction) relaxed up to 6 Å on each side of the interface, and the same atoms of each slab alone, for up to three pairs of endings. The values are those of the pair with the highest work of separation less the cost of its two cuts, which is the potential's less what the bare slabs gain in DFT. Band edges are those of the unstrained bulk crystals in HSE06, plus any spin–orbit shift from r²SCAN in VASP, lined up by the atoms' potentials in each slab's middle, and followed to the interface along any field there.", "check_against_measurements": {"summary": "The valence offsets were compared with published measurements on 103 pairs, whatever face was measured, and the conduction offsets on 40, many of them derived from measured gaps. They were 0.91 and 0.93 eV off (root mean square). Half of the valence offsets were within 0.38 eV, but 19 missed by over 1 eV, and the worst by 3.9 eV. Sorted afterwards, those with a face that is said to be made neutral by a partly filled plane, or with a warning of a field, did no better than predicting no change, and those with a gap of over 6 eV were about 1.2 eV off. The work and the dipole are unchecked. About a fifth of the library was added after this comparison: most of its magnets, ordered alloys and semimetals, every crystal of over 24 atoms, and those with Pr, Nd or a noble gas.", "properties": {"valence offset": {"bar": "missed, with a mean error in a change of 0.92 eV, against a bar of 0.35 and 1.76 for predicting no change", "least_change_taken_as_resolved": "0.95 eV"}, "conduction offset": {"bar": "missed, with a mean error in a change of 0.70 eV, against a bar of 0.35 and 1.42 for predicting no change", "least_change_taken_as_resolved": "0.95 eV"}}}, "known_limit": "Our DFT code often warns that a k-mesh, which is shifted off Γ, lacks the crystal's symmetry. For 107 bulk crystals with that warning, the HSE06 gaps were within 0.1 eV of VASP's. Its effect on the slabs is untested.", "warnings": ["Nothing tests how far the two crystals would react in time, or whether this interface could be grown. Other faces, endings or oxygen contents can give very different values."], "caution": "Some of these results are doubtful; see the notes after them.", "substrate": {"formula": "ZrSiO4", "space_group": "I4_1/amd", "lattice_lengths_A": [6.605, 6.605, 5.99], "face": "(100)", "cells_in_the_ending": 1, "outer_planes_before_relaxing": "O₂, Zr₂Si₂O₄ at 1.2 Å, O₂ at 2.4 Å", "on_the_relaxed_bare_face": "each element's outermost atom lies at a depth of 0.0 Å for O, 1.1 Å for Si and 1.2 Å for Zr", "hse06_gap_eV": 6.49, "r2scan_rvv10_gap_without_spin_orbit_coupling_eV": 5.27, "spin_orbit_coupling_included": true, "bare_ionisation_energy_eV": 9.01, "bare_electron_affinity_eV": 2.52}, "film": {"formula": "SrBi2O4", "space_group": "C2/m", "lattice_lengths_A": [19.207, 4.337, 6.036], "face": "(100)", "cells_in_the_ending": 1, "outer_planes_before_relaxing": "BiO₂, Bi at 0.4 Å, O at 1.9 Å, O at 2.5 Å", "on_the_relaxed_bare_face": "each element's outermost atom lies at a depth of 0.0 Å for Bi, 0.3 Å for O and 3.1 Å for Sr", "note": "The lattice lengths are the unstrained crystal's, and the bare levels the strained film's.", "hse06_gap_eV": 3.53, "r2scan_rvv10_gap_without_spin_orbit_coupling_eV": 2.99, "spin_orbit_coupling_included": true, "bare_ionisation_energy_eV": 5.4, "bare_electron_affinity_eV": 1.87}, "fit": "3 cells of SrBi₂O₄(100) on 2 of ZrSiO₄(100), with [001] along [001], in 79.1 Å² and 228 atoms; the film is strained by +1.5% and −0.8% in the plane and −0.1% along its normal", "values": {"valence_offset_eV": 1.35, "conduction_offset_eV": -1.6, "work_of_separation_J_per_m2": 0.51, "shortest_distance_across_A": 2.07, "interface_dipole_eV": -2.25, "alignment": "straddling (type I), with the lower conduction edge in SrBi₂O₄ and the higher valence edge in SrBi₂O₄"}, "standard_errors": {}, "definitions": {"valence_offset_eV": "The film's valence edge less the substrate's.", "conduction_offset_eV": "The film's conduction edge less the substrate's.", "work_of_separation_J_per_m2": "The energy to part the interface into two relaxed slabs, with the film still strained.", "shortest_distance_across_A": "The shortest distance between an atom of the substrate and one of the film.", "interface_dipole_eV": "How far joining raises the film's levels against the substrate's, from where a common vacuum level puts them."}, "search": ["the learned potential PET-MAD, with D3's dispersion, relaxed 32 placings, and has a work of separation of 0.49 J/m² for this one", "ZrSiO₄ ends, before relaxing and in one cell of its face, in O₂, Zr₂Si₂O₄ at 1.2 Å, O₂ at 2.4 Å", "SrBi₂O₄ ends, before relaxing and in one cell of its face, in BiO₂, Bi at 0.4 Å, O at 1.9 Å, O at 2.5 Å"], "other_endings": [], "bonding": "shortest distance across 2.07 Å (O–Zr, the film's atom first); contacts within 1.17 times their covalent radii and 0.7 Å of both atoms' shortest: O–Zr 1.3 per nm² at 2.07 Å, Bi–Zr 3.8 per nm² at 3.41–3.71 Å", "structure": {"cell_A": [[5.99, 0.0, 0.0], [0.0, 13.211, 0.0], [0.0, 0.0, 50.4]], "symbols": "O O Zr Zr Si Si O O O O O O O O Zr Zr Si Si O O O O O O O O Zr Zr Si Si O O O O O O O O Zr Zr Si Si O O O O O O O O Zr Zr Si Si O O O O O O O O Zr Zr Si Si O O O O O O O O Zr Zr Si Si O O O O O O O O Zr Zr Si Si O O O O O O O O Zr Zr Si Si O O O O O O O O Zr Zr Si Si O O O O O O O O Zr Zr Si Si O O O O O O O O Zr Zr Si Si O O O O O O Bi O O Bi O O Sr Sr O O Bi O O Bi Bi O O Bi O O Sr Sr O O Bi O O Bi Bi O O Bi O O Sr Sr O O Bi O O Bi Bi O O Bi O O Sr Sr O O Bi O O Bi Bi O O Bi O O Sr Sr O O Bi O O Bi Bi O O Bi O O Sr Sr O O Bi O O Bi", "substrate_atoms": 144, "positions_from_the_learned_potential_A": [[4.75, 3.3, 6.63], [5.73, 13.21, 6.63], [1.43, 13.21, 7.85], [3.07, 3.3, 7.85], [5.96, 3.3, 7.69], [4.52, 13.21, 7.69], [1.11, 2.11, 7.67], [3.39, 1.19, 7.67], [1.11, 4.49, 7.67], [3.39, 5.41, 7.67], [5.5, 13.21, 9.03], [4.98, 3.3, 9.04], [1.9, 13.21, 9.89], [2.59, 3.3, 9.89], [4.51, 3.3, 11.1], [5.97, 13.21, 11.1], [2.99, 13.21, 11.1], [1.51, 3.3, 11.1], [4.06, 5.38, 11.11], [0.44, 4.52, 11.11], [4.06, 1.22, 11.11], [0.44, 2.08, 11.11], [2.57, 3.3, 12.32], [1.92, 0.0, 12.32], [4.92, 3.3, 13.19], [5.57, 0.0, 13.19], [1.5, 0.0, 14.41], [2.99, 3.3, 14.41], [0.0, 3.3, 14.41], [4.49, 0.0, 14.41], [1.07, 2.08, 14.41], [3.42, 1.22, 14.41], [1.07, 4.52, 14.41], [3.42, 5.39, 14.41], [5.57, 0.0, 15.62], [4.92, 3.3, 15.62], [1.92, 0.0, 16.49], [2.57, 3.3, 16.49], [4.49, 3.3, 17.71], [0.0, 0.0, 17.71], [2.99, 0.0, 17.71], [1.5, 3.3, 17.71], [4.07, 5.39, 17.71], [0.42, 4.52, 17.71], [4.07, 1.22, 17.71], [0.42, 2.08, 17.71], [2.57, 3.3, 18.93], [1.92, 0.0, 18.93], [4.92, 3.3, 19.79], [5.57, 0.0, 19.79], [1.51, 0.02, 20.99], [3.0, 3.3, 21.04], [5.96, 3.3, 21.05], [4.48, 13.21, 20.99], [1.05, 2.08, 21.03], [3.42, 1.21, 21.0], [1.05, 4.53, 21.03], [3.42, 5.4, 21.0], [5.56, 13.19, 22.22], [4.88, 3.3, 22.26], [1.96, 13.2, 23.08], [2.52, 3.3, 23.08], [4.42, 3.3, 24.56], [0.02, 0.01, 24.22], [2.93, 13.2, 24.41], [1.45, 3.3, 24.31], [4.07, 5.44, 24.48], [0.37, 4.53, 24.34], [4.06, 1.17, 24.48], [0.37, 2.08, 24.34], [2.51, 3.3, 25.5], [1.75, 6.65, 25.5], [4.75, 9.91, 6.63], [5.73, 6.6, 6.63], [1.43, 6.6, 7.85], [3.07, 9.91, 7.85], [5.96, 9.91, 7.69], [4.52, 6.6, 7.69], [1.11, 8.72, 7.67], [3.39, 7.79, 7.67], [1.11, 11.1, 7.67], [3.39, 12.02, 7.67], [5.5, 6.6, 9.03], [4.98, 9.91, 9.04], [1.9, 6.6, 9.89], [2.59, 9.91, 9.89], [4.51, 9.91, 11.1], [5.97, 6.61, 11.1], [2.99, 6.6, 11.1], [1.51, 9.91, 11.1], [4.06, 11.99, 11.11], [0.44, 11.13, 11.11], [4.06, 7.83, 11.11], [0.44, 8.69, 11.11], [2.57, 9.91, 12.32], [1.92, 6.61, 12.32], [4.92, 9.91, 13.19], [5.57, 6.61, 13.19], [1.5, 6.61, 14.41], [2.99, 9.91, 14.41], [0.0, 9.91, 14.41], [4.49, 6.61, 14.41], [1.07, 8.69, 14.41], [3.42, 7.82, 14.41], [1.07, 11.13, 14.41], [3.42, 11.99, 14.41], [5.57, 6.61, 15.62], [4.92, 9.91, 15.62], [1.92, 6.61, 16.49], [2.57, 9.91, 16.49], [4.49, 9.91, 17.71], [0.0, 6.61, 17.71], [2.99, 6.61, 17.71], [1.5, 9.91, 17.71], [4.07, 11.99, 17.71], [0.42, 11.13, 17.71], [4.07, 7.82, 17.71], [0.42, 8.69, 17.71], [2.57, 9.91, 18.93], [1.92, 6.61, 18.93], [4.92, 9.91, 19.79], [5.57, 6.61, 19.79], [1.51, 6.58, 20.99], [2.97, 9.91, 20.98], [5.98, 9.91, 21.0], [4.48, 6.61, 20.99], [1.06, 8.69, 21.01], [3.42, 7.83, 21.0], [1.06, 11.13, 21.01], [3.42, 11.98, 21.0], [5.56, 6.63, 22.22], [4.89, 9.91, 22.22], [1.96, 6.62, 23.08], [2.51, 9.91, 23.07], [4.41, 9.91, 24.22], [0.02, 6.6, 24.22], [2.93, 6.62, 24.41], [1.5, 9.91, 24.37], [4.07, 12.0, 24.44], [0.37, 11.1, 24.39], [4.07, 7.82, 24.44], [0.37, 8.72, 24.39], [2.67, 9.91, 25.49], [1.74, 13.17, 25.5], [1.68, 1.09, 43.77], [2.29, 12.1, 43.49], [3.79, 1.09, 43.42], [4.44, 12.1, 43.36], [0.97, 1.09, 41.88], [4.4, 3.29, 41.35], [1.99, 12.1, 40.71], [5.13, 1.09, 40.22], [2.73, 1.08, 39.58], [0.14, 12.11, 39.05], [2.67, 1.07, 37.56], [3.32, 12.1, 37.43], [4.82, 1.1, 37.41], [5.44, 3.3, 37.14], [2.34, 12.1, 34.24], [2.96, 1.1, 33.96], [4.46, 12.12, 33.94], [5.12, 1.11, 33.81], [1.65, 3.29, 32.32], [5.07, 1.07, 31.8], [2.68, 1.13, 31.06], [5.78, 12.11, 30.67], [3.36, 12.13, 30.08], [0.79, 1.39, 29.36], [3.0, 3.31, 28.04], [3.88, 1.15, 28.16], [5.47, 12.15, 27.89], [5.9, 1.11, 27.53], [1.68, 5.49, 43.77], [2.29, 3.29, 43.49], [3.79, 5.49, 43.42], [4.44, 3.29, 43.36], [0.97, 5.49, 41.88], [4.4, 7.7, 41.35], [1.99, 3.29, 40.71], [5.13, 5.5, 40.22], [2.73, 5.48, 39.58], [0.14, 3.3, 39.05], [2.67, 5.48, 37.56], [3.32, 3.29, 37.43], [4.82, 5.5, 37.41], [5.44, 7.71, 37.14], [2.34, 3.29, 34.24], [2.96, 5.5, 33.96], [4.46, 3.31, 33.94], [5.12, 5.52, 33.81], [1.65, 7.69, 32.32], [5.07, 5.54, 31.79], [2.69, 5.45, 31.05], [5.77, 3.29, 30.76], [3.51, 3.29, 30.04], [0.82, 5.12, 29.31], [3.29, 7.72, 28.07], [3.88, 5.44, 28.18], [4.91, 3.31, 26.6], [5.89, 5.46, 27.51], [1.68, 9.9, 43.77], [2.29, 7.69, 43.49], [3.79, 9.9, 43.42], [4.44, 7.69, 43.36], [0.97, 9.9, 41.88], [4.4, 12.1, 41.35], [1.99, 7.69, 40.71], [5.13, 9.9, 40.22], [2.73, 9.89, 39.58], [0.14, 7.71, 39.05], [2.67, 9.88, 37.56], [3.32, 7.7, 37.43], [4.82, 9.91, 37.41], [5.44, 12.11, 37.14], [2.34, 7.69, 34.24], [2.96, 9.9, 33.96], [4.46, 7.71, 33.94], [5.12, 9.92, 33.81], [1.65, 12.1, 32.32], [5.07, 9.91, 31.8], [2.68, 9.91, 31.15], [5.77, 7.72, 30.68], [3.35, 7.67, 30.09], [0.87, 9.9, 29.5], [3.29, 12.08, 28.06], [4.03, 9.9, 28.26], [5.47, 7.65, 27.93], [0.06, 9.89, 27.66]], "relaxed_positions_A": [[4.75, 3.3, 6.63], [5.73, 13.21, 6.63], [1.43, 13.21, 7.85], [3.07, 3.3, 7.85], [5.96, 3.3, 7.69], [4.52, 13.21, 7.69], [1.11, 2.11, 7.67], [3.39, 1.19, 7.67], [1.11, 4.49, 7.67], [3.39, 5.41, 7.67], [5.5, 13.21, 9.03], [4.98, 3.3, 9.04], [1.9, 13.21, 9.89], [2.59, 3.3, 9.89], [4.51, 3.3, 11.1], [5.97, 13.21, 11.1], [2.99, 13.21, 11.1], [1.51, 3.3, 11.1], [4.06, 5.38, 11.11], [0.44, 4.52, 11.11], [4.06, 1.22, 11.11], [0.44, 2.08, 11.11], [2.57, 3.3, 12.32], [1.92, 0.0, 12.32], [4.92, 3.3, 13.19], [5.57, 0.0, 13.19], [1.5, 0.0, 14.41], [2.99, 3.3, 14.41], [0.0, 3.3, 14.41], [4.49, 0.0, 14.41], [1.07, 2.08, 14.41], [3.42, 1.22, 14.41], [1.07, 4.52, 14.41], [3.42, 5.39, 14.41], [5.57, 0.0, 15.62], [4.92, 3.3, 15.62], [1.92, 0.0, 16.49], [2.57, 3.3, 16.49], [4.49, 3.3, 17.71], [0.0, 0.0, 17.71], [2.99, 0.0, 17.71], [1.5, 3.3, 17.71], [4.07, 5.39, 17.71], [0.42, 4.52, 17.71], [4.07, 1.22, 17.71], [0.42, 2.08, 17.71], [2.57, 3.3, 18.93], [1.92, 0.0, 18.93], [4.92, 3.3, 19.79], [5.57, 0.0, 19.79], [1.52, 0.02, 21.0], [3.01, 3.3, 21.05], [5.97, 3.3, 21.04], [4.5, 13.2, 21.0], [1.06, 2.08, 21.02], [3.43, 1.21, 21.0], [1.06, 4.53, 21.02], [3.43, 5.4, 21.0], [5.58, 13.18, 22.22], [4.9, 3.3, 22.26], [1.99, 13.18, 23.08], [2.54, 3.3, 23.06], [4.46, 3.3, 24.53], [0.06, 0.01, 24.24], [2.97, 13.2, 24.41], [1.5, 3.3, 24.31], [4.1, 5.43, 24.47], [0.42, 4.53, 24.3], [4.1, 1.17, 24.47], [0.42, 2.07, 24.3], [2.56, 3.3, 25.51], [1.78, 6.63, 25.5], [4.75, 9.91, 6.63], [5.73, 6.6, 6.63], [1.43, 6.6, 7.85], [3.07, 9.91, 7.85], [5.96, 9.91, 7.69], [4.52, 6.6, 7.69], [1.11, 8.72, 7.67], [3.39, 7.79, 7.67], [1.11, 11.1, 7.67], [3.39, 12.02, 7.67], [5.5, 6.6, 9.03], [4.98, 9.91, 9.04], [1.9, 6.6, 9.89], [2.59, 9.91, 9.89], [4.51, 9.91, 11.1], [5.97, 6.61, 11.1], [2.99, 6.6, 11.1], [1.51, 9.91, 11.1], [4.06, 11.99, 11.11], [0.44, 11.13, 11.11], [4.06, 7.83, 11.11], [0.44, 8.69, 11.11], [2.57, 9.91, 12.32], [1.92, 6.61, 12.32], [4.92, 9.91, 13.19], [5.57, 6.61, 13.19], [1.5, 6.61, 14.41], [2.99, 9.91, 14.41], [0.0, 9.91, 14.41], [4.49, 6.61, 14.41], [1.07, 8.69, 14.41], [3.42, 7.82, 14.41], [1.07, 11.13, 14.41], [3.42, 11.99, 14.41], [5.57, 6.61, 15.62], [4.92, 9.91, 15.62], [1.92, 6.61, 16.49], [2.57, 9.91, 16.49], [4.49, 9.91, 17.71], [0.0, 6.61, 17.71], [2.99, 6.61, 17.71], [1.5, 9.91, 17.71], [4.07, 11.99, 17.71], [0.42, 11.13, 17.71], [4.07, 7.82, 17.71], [0.42, 8.69, 17.71], [2.57, 9.91, 18.93], [1.92, 6.61, 18.93], [4.92, 9.91, 19.79], [5.57, 6.61, 19.79], [1.52, 6.59, 21.0], [2.97, 9.91, 21.0], [5.99, 9.91, 21.0], [4.5, 6.61, 21.0], [1.06, 8.69, 21.01], [3.43, 7.84, 21.0], [1.06, 11.13, 21.01], [3.43, 11.98, 21.0], [5.58, 6.63, 22.22], [4.9, 9.91, 22.22], [1.99, 6.63, 23.08], [2.53, 9.91, 23.08], [4.45, 9.91, 24.23], [0.06, 6.59, 24.23], [2.97, 6.61, 24.41], [1.53, 9.91, 24.39], [4.1, 12.01, 24.46], [0.4, 11.1, 24.41], [4.1, 7.81, 24.46], [0.4, 8.72, 24.41], [2.71, 9.91, 25.5], [1.78, 13.18, 25.5], [1.43, 1.09, 43.78], [2.03, 12.1, 43.49], [3.53, 1.09, 43.43], [4.18, 12.1, 43.36], [0.72, 1.09, 41.88], [4.14, 3.29, 41.35], [1.73, 12.1, 40.72], [4.88, 1.09, 40.22], [2.48, 1.08, 39.58], [-0.11, 12.11, 39.05], [2.42, 1.07, 37.56], [3.07, 12.1, 37.44], [4.57, 1.1, 37.41], [5.19, 3.3, 37.14], [2.09, 12.1, 34.24], [2.71, 1.1, 33.97], [4.21, 12.12, 33.94], [4.86, 1.11, 33.81], [1.4, 3.29, 32.32], [4.86, 1.07, 31.79], [2.43, 1.13, 31.13], [5.51, 12.04, 30.69], [3.08, 12.17, 30.12], [0.71, 1.7, 29.11], [2.53, 3.3, 28.22], [3.7, 1.2, 28.22], [5.26, 12.15, 28.03], [5.62, 1.18, 27.41], [1.43, 5.49, 43.78], [2.03, 3.29, 43.49], [3.53, 5.49, 43.43], [4.18, 3.29, 43.36], [0.72, 5.49, 41.88], [4.14, 7.7, 41.35], [1.73, 3.29, 40.72], [4.88, 5.5, 40.22], [2.48, 5.48, 39.58], [-0.11, 3.3, 39.05], [2.42, 5.48, 37.56], [3.07, 3.29, 37.44], [4.57, 5.5, 37.41], [5.19, 7.71, 37.14], [2.09, 3.29, 34.24], [2.71, 5.5, 33.97], [4.21, 3.31, 33.94], [4.86, 5.52, 33.81], [1.4, 7.69, 32.32], [4.86, 5.54, 31.79], [2.43, 5.47, 31.13], [5.5, 3.3, 30.73], [3.18, 3.3, 30.15], [0.72, 4.88, 29.1], [3.09, 7.71, 28.11], [3.7, 5.39, 28.22], [5.08, 3.3, 26.5], [5.62, 5.41, 27.41], [1.43, 9.9, 43.78], [2.03, 7.69, 43.49], [3.53, 9.9, 43.43], [4.18, 7.69, 43.36], [0.72, 9.9, 41.88], [4.14, 12.1, 41.35], [1.73, 7.69, 40.72], [4.88, 9.9, 40.22], [2.48, 9.89, 39.58], [-0.11, 7.71, 39.05], [2.42, 9.88, 37.56], [3.07, 7.7, 37.44], [4.57, 9.91, 37.41], [5.19, 12.11, 37.14], [2.09, 7.69, 34.24], [2.71, 9.9, 33.97], [4.21, 7.71, 33.94], [4.86, 9.92, 33.81], [1.4, 12.1, 32.32], [4.82, 9.91, 31.8], [2.43, 9.9, 31.15], [5.5, 7.78, 30.7], [3.08, 7.64, 30.12], [0.64, 9.91, 29.51], [3.09, 12.11, 28.1], [3.78, 9.9, 28.4], [5.27, 7.66, 28.03], [-0.22, 9.9, 27.7]], "largest_force_eV_per_A": 0.058}, "notes_on_the_results": {"warnings": ["The joined cell has rearranged, moving an atom of O in SrBi₂O₄ by 1.4 Å, and another search could end elsewhere."]}, "run_times": ["structure search with the learned potential PET-MAD and D3 (228 atoms): 713 s on 16 vCPUs (AMD EPYC).", "r²SCAN+rVV10 potentials and edges of a bulk crystal in our DFT code, 2 runs (12 to 14 atoms): 5 to 9 s each on 16 vCPUs (AMD EPYC).", "HSE06 band edges of a bulk crystal in our DFT code, 2 runs (12 to 14 atoms): 9 to 13 s each on 16 vCPUs (AMD EPYC).", "r²SCAN+rVV10 relaxation of a slab in our DFT code, 3 runs (84 to 228 atoms): 107 to 2,222 s each on 16 vCPUs (AMD EPYC, Intel Xeon).", "r²SCAN+rVV10 single point of a slab in our DFT code, 3 runs (84 to 228 atoms): 29 to 234 s each on 16 vCPUs (AMD EPYC)."]}